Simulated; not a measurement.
{"reaction": "Ti(OH)2Br2 + H2O → Ti(OH)3Br + HBr", "what": "Protolysis in the gas: the OH of H2O takes the place of Br on Ti, and that leaves with its H.", "about": "One reaction of two uncharged molecules in the gas. The first is a precursor for atomic layer or chemical vapour deposition, a fragment of one or the product of its earlier exchanges, and the other a co-reactant, etchant, by-product or radical that it may meet. Such reactions run where doses overlap, and are only analogues of those on a surface. The reaction was listed by rule, so the same pair may react faster in another way, and its molecules may never have been made. Each is taken as a monomer, though some, such as BH3 and many of Al's, dimerise. Formulas show which atoms are joined, and no multiple bonds.", "method": {"program": "PySCF 2.15.1, in Gaussian basis sets with density fitting. Elements beyond Kr have scalar-relativistic core potentials, and lighter ones no relativity.", "search": "The learned potential OrbMol-v2 searched each molecule's shapes, conformers and spins. It sought the path from random guesses with the bonds half made, and by drawing the free molecules together, and followed each saddle down on both sides. Isomers of one complex are taken to interconvert freely.", "structures": "The lowest few forms of each molecule and the lowest path's saddles were relaxed in ωB97X-D3(BJ), in def2-TZVP with def2-SVP on C and H. So were that path's intermediates, and the reactants' complex and the deepest one where the potential binds them by over 34 kJ/mol, in one whole spin. That functional also gave the harmonic vibrations (by finite differences), the dipoles, the Mayer bond orders and the Hirshfeld charges, whose free atoms are spherical, spin-restricted Hartree–Fock ones.", "energies": "Single points on those structures in def2-TZVPD, with no counterpoise correction. ωB97M-V is the main method, and each molecule has the spin that is lowest in it. Open shells are unrestricted, and so is a singlet saddle, pair's complex or molecule with a partly filled d shell, where ωB97X-D3(BJ) finds that lower. Those states were tested for stability only in that functional, from which the others start. The d⁰ molecules of Cr, Ru and Os were tested too, unless a doubt says otherwise, but are taken as open shells only where all four functionals prefer that by 8 kJ/mol or more, since exact exchange favours it. Other singlet molecules are restricted and untested. r²SCAN has no exact exchange, and usually puts barriers too low. Spin–orbit coupling is left out, but for the levels of free O, OH and halogen atoms, which are from separate first-order PBE0 runs in our DFT code.", "CCSD(T)": "On restricted Hartree–Fock orbitals with a frozen core, in def2-TZVPP, plus MP2's change on going to def2-QZVPP. It isn't extrapolated to a complete basis. Transition metals' outer s and p shells, and the d shells of Ga to Br and In to I, are correlated in these valence bases with no counterpoise correction, which overbinds their saddles and complexes (by up to 26 kJ/mol, or 39%, in a few tests in MP2).", "thermal_terms": "Ideal gases at 1 bar, of rigid rotors with unscaled harmonic vibrations, each in one conformer. The entropy of modes under about 100 cm⁻¹ is damped by Grimme's formula. All the methods share these terms.", "rates": "Transition-state theory from the free reactants over each saddle, with Eckart's tunnelling. That is in series with their meeting, as hard spheres 5 Å across, and with the products' parting, by detailed balance with such a meeting (or for a single product, with its falling apart at kT/h). They're forward rates, in the limit of high pressure, with any complex in a steady state. An error of 10 kJ/mol changes one eightfold at 300 °C. The shared entropies' error can be tenfold too, and isn't in the spread."}, "known_errors": ["Against measurements on small molecules, ωB97M-V missed three of our five marks. Its reaction enthalpies are off by 7 kJ/mol on average (8%) in 27 cases with no transition metal, which passed, and by 20 (24%) in 14 with one, which missed. Its 16 rates of abstraction are off threefold on average, which passed. Its 12 other rates are off twentyfold, and their changes between like cases by 106%, which missed. The worst are its only two of transition metals: Ti(NMe2)4 with NH3 is ten million times too slow, for no known reason, and Fe(CO)4 with H2, which changes spin, 20,000 times too fast. Its 20 activation energies are off by 7 kJ/mol (42%), which missed. In that order CCSD(T), which lacks that Ti case, is off by 6%, 16%, elevenfold, eightfold and 21%. Four more cases have no calculated rate. Nearly all the rates are of silanes and germanes, and none is of Mo, W, Ru, Rh or Ir, nor of an exchange between centres, a silylation, an addition to an oxo or a transfer of O.", "In 47 random cases with a rate, most of them small, a separate search from other random starts gave one over ten times higher in 1 (2%), by 300,000 times, and over ten times lower in 2.", "DFT refines only the potential's lowest saddle for a stage, unless that fails. "], "molecules": {"Ti(OH)2Br2": {"spin": "singlet", "reacting_bonds": ["Ti–Br 2.34 Å, order 1.07"], "dipole_D": 0.85, "symmetry_number": 2}, "H2O": {"spin": "singlet", "reacting_bonds": ["H–O 0.96 Å, order 1.00"], "dipole_D": 2.05, "symmetry_number": 2}, "Ti(OH)3Br": {"spin": "singlet", "reacting_bonds": ["Ti–O 1.78 Å, order 1.12"], "dipole_D": 3.62, "symmetry_number": 3}, "HBr": {"spin": "singlet", "reacting_bonds": ["H–Br 1.42 Å, order 0.99"], "dipole_D": 0.95, "symmetry_number": 1}}, "reaction_enthalpy_at_298_K_kJ_mol": {"ωB97M-V": 15.4, "PW6B95-D3(BJ)": 23.0, "PBE0-D3(BJ)": 24.5, "r²SCAN-D4": 21.7, "CCSD(T)": 22.8, "range": "9.1 kJ/mol, 42% of their mean size", "signs": "agree"}, "of_which_zero_point_kJ_mol": -8.8, "reaction_entropy_at_298_K_J_mol_K": 3.5, "ωB97M-V_reaction_free_energy_at_1_bar_kJ_mol": {"100 °C": 13.8, "200 °C": 12.9, "300 °C": 11.8, "400 °C": 10.4}, "paths": [{"whole_spin": "singlet", "tries": 276, "path": "The lowest found. A lower one may exist.", "stages": [{"saddle_between": "the reactants' complex and the products' complex, by descents in DFT", "imaginary_mode_cm-1": "655i", "enthalpy_over_the_free_reactants_at_298_K_kJ_mol": {"ωB97M-V": 20.4, "PW6B95-D3(BJ)": 25.2, "PBE0-D3(BJ)": 15.7, "r²SCAN-D4": 7.8, "CCSD(T)": 25.9, "range": "18.1 kJ/mol, 95% of their mean size", "signs": "agree"}, "of_which_zero_point_kJ_mol": -5.3, "entropy_at_298_K_J_mol_K": -148.2, "parting": ["Ti–Br 3.33 Å, order 0.21", "H–O 1.25 Å, order 0.37"], "forming": ["Ti–O 1.92 Å, order 0.72", "H–Br 1.66 Å, order 0.59"], "charge_on_the_first_reactants_atoms_e": -0.07, "structure_Å": "Ti 0.00 0.00 0.00; Br -0.24 -1.17 -2.01; Br -0.25 1.25 3.08; O -0.53 1.66 -0.23; H -0.49 2.33 0.47; O 1.63 -0.15 0.64; H 1.95 0.31 1.43; O -1.18 -0.79 1.29; H -2.12 -0.96 1.16; H -0.93 0.00 2.23"}], "lowest_complexes_found": [{"what": "the reactants' complex", "enthalpy_over_the_free_reactants_at_298_K_kJ_mol": {"ωB97M-V": -41.9, "PW6B95-D3(BJ)": -38.4, "PBE0-D3(BJ)": -38.4, "r²SCAN-D4": -41.6, "range": "3.5 kJ/mol, 9% of their mean size", "signs": "agree"}, "entropy_at_298_K_J_mol_K": -144.4, "parting": ["Ti–Br 2.41 Å, order 0.94", "H–O 0.97 Å, order 0.95"], "forming": ["Ti–O 2.34 Å, order 0.31", "H–Br 2.61 Å, order 0.04"], "charge_on_the_first_reactants_atoms_e": -0.15}]}], "rates": {"°C": [100, 200, 300, 400], "log10_rate_constant_cm3_per_molecule_and_s": {"ωB97M-V": [-16.9, -16.2, -15.7, -15.4], "PW6B95-D3(BJ)": [-17.6, -16.8, -16.2, -15.8], "PBE0-D3(BJ)": [-16.4, -15.8, -15.4, -15.1], "r²SCAN-D4": [-15.3, -14.9, -14.7, -14.4], "CCSD(T)": [-17.7, -16.8, -16.3, -15.8], "range": [2.4, 1.9, 1.6, 1.4]}, "ωB97M-V_log10_chance_per_collision": [-7.7, -7.0, -6.6, -6.2], "ωB97M-V_limited_at_300_°C_by": "a saddle", "ωB97M-V_tunnelling_factor_at_the_highest_saddle": [1.3, 1.2, 1.1, 1.1]}, "run_times": ["search over shapes, conformers and spins, with the learned potential OrbMol-v2, 4 runs (2 to 8 atoms): 13 to 36 s each on 4 vCPUs (AMD EPYC, Intel Xeon).", "ωB97X-D3(BJ) relaxations and vibrations, and single points in four functionals, in PySCF, 2 runs (7 to 8 atoms): 376 to 1,019 s each on 8 vCPUs (AMD EPYC).", "ωB97X-D3(BJ) relaxations and vibrations, and single points in four functionals, in PySCF, 2 runs (2 to 3 atoms): 10 to 18 s each on 4 vCPUs (AMD EPYC).", "search for a reaction's path, with the learned potential OrbMol-v2, 2 runs (10 atoms): 228 to 396 s each on 16 vCPUs (AMD EPYC).", "ωB97X-D3(BJ) saddle search and vibrations, and single points in four functionals, in PySCF (10 atoms): 1,560 s on 8 vCPUs (AMD EPYC).", "ωB97X-D3(BJ) relaxation of a complex, its vibrations, and single points in four functionals, in PySCF (10 atoms): 644 s on 8 vCPUs (AMD EPYC).", "CCSD(T) in a triple-zeta basis, and MP2 in that and a quadruple-zeta one, in PySCF, 3 runs (7 to 10 atoms): 557 to 1,363 s each on 16 vCPUs (AMD EPYC).", "CCSD(T) in a triple-zeta basis, and MP2 in that and a quadruple-zeta one, in PySCF, 2 runs (2 to 3 atoms): 5 to 6 s each on 4 vCPUs (AMD EPYC)."]}